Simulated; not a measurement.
{"material": "Pbca HfO₂(001) on Fm-3m Tl₂PtCl₆(100)", "family": "junctions of semiconductors and insulators", "design": {"substrate": "Tl2PtCl6", "film": "HfO2 Pbca", "fit": 1}, "method": "One abrupt interface between two stoichiometric slabs in vacuum, at 0 K, with the film strained to the substrate. Indices are on the axes of each space group's standard setting. Each crystal was relaxed beforehand in r²SCAN+rVV10 in VASP. The learned potential PET-MAD ranked its faces and endings, and with D3 chose the arrangement, and but for magnetic metals and some other magnets set the film's thinning and inner displacements and each slab's far face, which DFT holds as they are. r²SCAN+rVV10 in our DFT code (PAW, 480 eV, dipole correction) relaxed up to 6 Å on each side of the interface, and the same atoms of each slab alone, for up to three pairs of endings. The values are those of the pair with the highest work of separation less the cost of its two cuts, which is the potential's less what the bare slabs gain in DFT. Band edges are those of the unstrained bulk crystals in HSE06, plus any spin–orbit shift from r²SCAN in VASP, lined up by the atoms' potentials in each slab's middle, and followed to the interface along any field there.", "check_against_measurements": {"summary": "The valence offsets were compared with published measurements on 103 pairs, whatever face was measured, and the conduction offsets on 40, many of them derived from measured gaps. They were 0.91 and 0.93 eV off (root mean square). Half of the valence offsets were within 0.38 eV, but 19 missed by over 1 eV, and the worst by 3.9 eV. Sorted afterwards, those with a face that is said to be made neutral by a partly filled plane, or with a warning of a field, did no better than predicting no change, and those with a gap of over 6 eV were about 1.2 eV off. The work and the dipole are unchecked. About a fifth of the library was added after this comparison: most of its magnets, ordered alloys and semimetals, every crystal of over 24 atoms, and those with Pr, Nd or a noble gas.", "properties": {"valence offset": {"bar": "missed, with a mean error in a change of 0.92 eV, against a bar of 0.35 and 1.76 for predicting no change", "least_change_taken_as_resolved": "0.95 eV"}, "conduction offset": {"bar": "missed, with a mean error in a change of 0.70 eV, against a bar of 0.35 and 1.42 for predicting no change", "least_change_taken_as_resolved": "0.95 eV"}}}, "known_limit": "Our DFT code often warns that a k-mesh, which is shifted off Γ, lacks the crystal's symmetry. For 107 bulk crystals with that warning, the HSE06 gaps were within 0.1 eV of VASP's. Its effect on the slabs is untested.", "warnings": ["Nothing tests how far the two crystals would react in time, or whether this interface could be grown. Other faces, endings or oxygen contents can give very different values."], "caution": "Some of these results are doubtful; see the notes after them.", "substrate": {"formula": "Tl2PtCl6", "space_group": "Fm-3m", "lattice_lengths_A": [9.698, 9.698, 9.698], "face": "(100)", "cells_in_the_ending": 1, "outer_planes_before_relaxing": "TlCl, PtCl₄ at 2.4 Å (the cut goes through a plane of Tl₂Cl₂, and leaves it partly filled, with TlCl)", "on_the_relaxed_bare_face": "each element's outermost atom lies at a depth of 0.0 Å for Cl, 0.4 Å for Tl and 2.3 Å for Pt", "hse06_gap_eV": 2.56, "r2scan_rvv10_gap_without_spin_orbit_coupling_eV": 1.67, "spin_orbit_coupling_included": true, "bare_ionisation_energy_eV": 6.97, "bare_electron_affinity_eV": 4.41}, "film": {"formula": "HfO2", "space_group": "Pbca", "lattice_lengths_A": [5.037, 9.968, 5.214], "face": "(001)", "cells_in_the_ending": 1, "outer_planes_before_relaxing": "O₂, O₂ at 0.6 Å, Hf₂ at 1.1 Å, Hf₂ at 1.4 Å (the cut goes through a plane of O₄, and leaves it partly filled, with O₂)", "on_the_relaxed_bare_face": "each element's outermost atom lies at a depth of 0.0 Å for O and 1.0 Å for Hf", "note": "The lattice lengths are the unstrained crystal's, and the bare levels the strained film's.", "hse06_gap_eV": 6.01, "r2scan_rvv10_gap_without_spin_orbit_coupling_eV": 4.88, "spin_orbit_coupling_included": true, "bare_ionisation_energy_eV": 9.13, "bare_electron_affinity_eV": 3.12}, "fit": "2 cells of HfO₂(001) on 2 of Tl₂PtCl₆(100), with [100] along [001], in 94.0 Å² and 240 atoms; the film is strained by −2.7% and −3.7% in the plane and +2.5% along its normal", "values": {"valence_offset_eV": -1.55, "conduction_offset_eV": 1.9, "work_of_separation_J_per_m2": 0.27, "shortest_distance_across_A": 2.67, "interface_dipole_eV": 0.61, "alignment": "straddling (type I), with the lower conduction edge in Tl₂PtCl₆ and the higher valence edge in Tl₂PtCl₆"}, "standard_errors": {}, "definitions": {"valence_offset_eV": "The film's valence edge less the substrate's.", "conduction_offset_eV": "The film's conduction edge less the substrate's.", "work_of_separation_J_per_m2": "The energy to part the interface into two relaxed slabs, with the film still strained.", "shortest_distance_across_A": "The shortest distance between an atom of the substrate and one of the film.", "interface_dipole_eV": "How far joining raises the film's levels against the substrate's, from where a common vacuum level puts them."}, "search": ["the learned potential PET-MAD, with D3's dispersion, relaxed 32 placings, and has a work of separation of 0.24 J/m² for this one", "Tl₂PtCl₆ ends, before relaxing and in one cell of its face, in TlCl, PtCl₄ at 2.4 Å (the cut goes through a plane of Tl₂Cl₂, and leaves it partly filled, with TlCl)", "HfO₂ ends, before relaxing and in one cell of its face, in O₂, O₂ at 0.6 Å, Hf₂ at 1.1 Å, Hf₂ at 1.4 Å (the cut goes through a plane of O₄, and leaves it partly filled, with O₂)"], "other_endings": [], "bonding": "shortest distance across 2.67 Å (O–Tl, the film's atom first); contacts within 1.17 times their covalent radii and 0.7 Å of both atoms' shortest: Hf–Cl 2.1 per nm² at 2.98–3.04 Å", "structure": {"cell_A": [[6.857, 6.857, 0.0], [-6.857, 6.857, 0.0], [0.0, 0.0, 53.76]], "symbols": "Tl Cl Pt Cl Cl Cl Cl Cl Tl Tl Cl Pt Cl Cl Cl Cl Cl Tl Tl Cl Pt Cl Cl Cl Cl Cl Tl Tl Cl Pt Cl Cl Cl Cl Cl Tl Tl Cl Pt Cl Cl Cl Cl Cl Tl Tl Cl Pt Cl Cl Cl Cl Cl Tl Tl Cl Pt Cl Cl Cl Cl Cl Tl Tl Cl Pt Cl Cl Cl Cl Cl Tl O O O O Hf Hf Hf Hf O O O O O O O O Hf Hf Hf Hf O O O O O O O O Hf Hf Hf Hf O O O O O O O O Hf Hf Hf Hf O O O O O O O O Hf Hf Hf Hf O O O O O O O O Hf Hf Hf Hf O O O O O O O O Hf Hf Hf Hf O O O O O O O O Hf Hf Hf Hf O O O O O O O O Hf Hf Hf Hf O O O O O O O O Hf Hf Hf Hf O O O O O O O O Hf Hf Hf Hf O O O O O O O O Hf Hf Hf Hf O O O O O O O O Hf Hf Hf Hf O O O O O O O O Hf Hf Hf Hf O O O O", "substrate_atoms": 72, "positions_from_the_learned_potential_A": [[-3.44, 6.86, 7.53], [3.42, 3.42, 7.21], [-3.43, 10.28, 9.54], [1.77, 5.07, 9.56], [-1.78, 8.63, 9.56], [-5.07, 8.62, 9.57], [5.06, 5.08, 9.56], [-3.43, 10.28, 11.88], [0.01, 3.43, 11.99], [-3.43, 6.85, 12.06], [6.86, 6.86, 12.13], [0.0, 0.0, 14.47], [-1.65, 8.5, 14.47], [1.65, 5.21, 14.47], [5.21, 5.21, 14.47], [1.65, 1.65, 14.47], [0.0, 13.71, 16.8], [-3.43, 6.86, 16.89], [0.0, 3.43, 16.89], [-3.43, 10.29, 16.99], [3.43, 3.43, 19.32], [1.78, 5.07, 19.32], [-1.78, 8.64, 19.32], [1.78, 1.78, 19.32], [5.07, 5.07, 19.32], [-3.4, 10.31, 21.65], [0.02, 3.44, 21.71], [-3.43, 6.81, 21.75], [6.76, 6.77, 21.99], [0.06, 0.06, 24.3], [-1.78, 8.4, 24.16], [1.7, 5.31, 24.06], [5.18, 5.36, 24.47], [-5.12, 8.5, 24.0], [-6.44, 7.14, 26.64], [0.34, 3.42, 26.13], [3.41, 6.86, 7.53], [3.42, 10.28, 7.21], [3.43, 10.28, 9.54], [1.77, 11.93, 9.56], [5.07, 8.63, 9.56], [1.78, 8.62, 9.57], [-1.79, 5.08, 9.56], [3.43, 10.28, 11.88], [0.01, 10.28, 11.99], [3.43, 6.85, 12.06], [-0.0, 6.86, 12.13], [-0.0, 6.86, 14.47], [5.21, 8.5, 14.47], [1.65, 12.07, 14.47], [-1.65, 5.21, 14.47], [1.65, 8.5, 14.47], [-0.0, 6.86, 16.8], [3.43, 6.86, 16.89], [0.0, 10.29, 16.89], [3.43, 10.29, 16.99], [3.43, 10.29, 19.32], [1.78, 11.93, 19.32], [5.07, 8.64, 19.32], [1.78, 8.64, 19.32], [-1.78, 5.07, 19.32], [3.41, 10.27, 21.65], [-0.02, 10.29, 21.76], [3.44, 6.89, 21.83], [0.01, 6.94, 21.87], [-0.06, 6.84, 24.18], [-1.56, 1.74, 24.28], [1.61, 12.04, 24.3], [-1.62, 5.13, 24.05], [1.53, 8.56, 24.29], [-0.14, 6.65, 26.54], [-0.23, 10.16, 26.18], [0.81, 11.14, 46.55], [2.67, 6.15, 46.55], [3.2, 9.57, 46.19], [-6.04, 7.18, 46.19], [-0.84, 11.18, 45.51], [2.64, 7.79, 45.51], [2.38, 11.11, 45.3], [-0.73, 1.15, 45.3], [5.27, 6.08, 44.96], [0.89, 8.55, 44.96], [0.63, 11.39, 44.01], [-1.0, 2.9, 44.01], [-1.06, 9.63, 44.09], [4.19, 8.02, 44.08], [0.18, 0.82, 43.45], [2.71, 10.21, 43.45], [0.74, 9.58, 42.97], [4.24, 6.22, 42.97], [-5.95, 6.0, 42.56], [-2.47, 2.63, 42.56], [1.64, 8.01, 42.11], [-1.05, 12.18, 42.11], [-4.14, 5.9, 41.5], [4.48, 7.67, 41.5], [1.03, 11.02, 41.34], [2.8, 5.93, 41.34], [3.39, 9.73, 40.71], [-6.2, 7.0, 40.71], [-0.81, 11.15, 40.27], [2.67, 7.77, 40.27], [-4.34, 4.49, 39.88], [-0.96, 1.01, 39.88], [5.18, 5.9, 39.44], [1.05, 8.64, 39.44], [0.68, 11.44, 38.81], [-1.05, 2.84, 38.81], [-1.03, 9.72, 38.67], [4.09, 7.99, 38.67], [0.04, 0.76, 38.04], [2.77, 10.35, 38.04], [0.81, 9.63, 37.6], [4.18, 6.15, 37.6], [-5.95, 6.01, 37.21], [-2.48, 2.62, 37.21], [1.67, 8.02, 36.77], [-1.06, 12.15, 36.77], [-4.11, 5.92, 36.14], [4.47, 7.65, 36.14], [1.03, 11.06, 36.0], [2.76, 5.93, 36.0], [3.39, 9.73, 35.37], [-6.2, 7.0, 35.37], [-0.81, 11.15, 34.93], [2.67, 7.77, 34.93], [-4.34, 4.49, 34.54], [-0.96, 1.01, 34.54], [5.18, 5.9, 34.1], [1.05, 8.64, 34.1], [0.69, 11.47, 33.48], [-1.09, 2.85, 33.47], [-1.01, 9.73, 33.31], [4.08, 7.97, 33.3], [0.06, 0.77, 32.7], [2.77, 10.31, 32.71], [0.81, 9.64, 32.25], [4.18, 6.15, 32.25], [-5.9, 6.06, 31.85], [-2.52, 2.55, 31.83], [1.56, 7.97, 31.4], [-1.0, 12.24, 31.39], [-4.1, 6.03, 30.74], [4.4, 7.61, 30.7], [1.09, 11.1, 30.82], [2.71, 5.89, 30.82], [3.31, 9.59, 29.88], [-6.07, 7.08, 29.86], [-0.67, 11.34, 29.56], [2.44, 7.66, 29.54], [-4.29, 4.49, 29.33], [-0.93, 0.96, 29.21], [5.28, 6.0, 28.71], [0.9, 8.55, 28.71], [0.92, 11.37, 28.29], [-1.08, 2.67, 28.25], [-2.62, 7.71, 46.55], [-0.75, 2.72, 46.55], [-0.22, 6.14, 46.19], [-2.61, 10.61, 46.19], [-4.27, 7.75, 45.51], [-0.79, 4.37, 45.51], [-1.05, 7.68, 45.3], [2.7, 4.58, 45.3], [1.84, 2.65, 44.96], [-2.54, 5.12, 44.96], [-2.8, 7.96, 44.01], [2.43, 6.33, 44.01], [-4.49, 6.2, 44.09], [0.76, 4.59, 44.08], [3.61, 4.25, 43.45], [-0.72, 6.78, 43.45], [-2.69, 6.15, 42.97], [0.81, 2.79, 42.97], [-2.52, 9.43, 42.56], [0.96, 6.06, 42.56], [-1.79, 4.58, 42.11], [-4.48, 8.75, 42.11], [-0.71, 9.33, 41.5], [1.05, 4.24, 41.5], [-2.4, 7.59, 41.34], [-0.63, 2.51, 41.34], [-0.04, 6.31, 40.71], [-2.77, 10.43, 40.71], [-4.24, 7.72, 40.27], [-0.76, 4.34, 40.27], [-0.91, 7.92, 39.88], [2.47, 4.44, 39.88], [1.75, 2.47, 39.44], [-2.38, 5.21, 39.44], [-2.75, 8.01, 38.81], [2.38, 6.27, 38.81], [-4.46, 6.29, 38.67], [0.66, 4.56, 38.67], [3.46, 4.19, 38.04], [-0.66, 6.92, 38.04], [-2.62, 6.2, 37.6], [0.75, 2.72, 37.6], [-2.52, 9.43, 37.21], [0.95, 6.05, 37.21], [-1.76, 4.59, 36.77], [-4.48, 8.72, 36.77], [-0.68, 9.35, 36.14], [1.04, 4.22, 36.14], [-2.4, 7.63, 36.0], [-0.67, 2.5, 36.0], [-0.04, 6.31, 35.37], [-2.77, 10.43, 35.37], [-4.24, 7.72, 34.93], [-0.76, 4.34, 34.93], [-0.91, 7.92, 34.54], [2.47, 4.44, 34.54], [1.75, 2.47, 34.1], [-2.38, 5.21, 34.1], [-2.74, 8.04, 33.47], [2.34, 6.27, 33.48], [-4.44, 6.31, 33.32], [0.65, 4.54, 33.32], [3.5, 4.19, 32.7], [-0.68, 6.9, 32.7], [-2.63, 6.22, 32.25], [0.74, 2.73, 32.24], [-2.46, 9.47, 31.83], [0.9, 6.0, 31.86], [-1.9, 4.54, 31.36], [-4.44, 8.85, 31.36], [-0.66, 9.4, 30.71], [0.95, 4.21, 30.74], [-2.35, 7.67, 30.76], [-0.71, 2.44, 30.76], [-0.11, 6.16, 29.86], [-2.63, 10.49, 29.87], [-4.14, 7.98, 29.49], [-0.99, 4.22, 29.53], [-0.91, 7.86, 29.21], [2.51, 4.45, 29.32], [1.85, 2.7, 28.65], [-2.53, 5.1, 28.66], [-2.61, 8.01, 28.24], [2.47, 6.1, 28.28]], "relaxed_positions_A": [[-3.44, 6.86, 7.53], [3.42, 3.42, 7.21], [-3.43, 10.28, 9.54], [1.77, 5.07, 9.56], [-1.78, 8.63, 9.56], [-5.07, 8.62, 9.57], [5.06, 5.08, 9.56], [-3.43, 10.28, 11.88], [0.01, 3.43, 11.99], [-3.43, 6.85, 12.06], [6.86, 6.86, 12.13], [0.0, 0.0, 14.47], [-1.65, 8.5, 14.47], [1.65, 5.21, 14.47], [5.21, 5.21, 14.47], [1.65, 1.65, 14.47], [0.0, 13.71, 16.8], [-3.43, 6.86, 16.89], [0.0, 3.43, 16.89], [-3.43, 10.29, 16.99], [3.43, 3.43, 19.32], [1.78, 5.07, 19.32], [-1.78, 8.64, 19.32], [1.78, 1.78, 19.32], [5.07, 5.07, 19.32], [-3.4, 10.31, 21.64], [0.02, 3.44, 21.72], [-3.42, 6.81, 21.75], [6.73, 6.75, 21.99], [0.05, 0.06, 24.29], [-1.78, 8.4, 24.15], [1.7, 5.31, 24.06], [5.17, 5.38, 24.49], [-5.12, 8.48, 23.98], [-6.46, 7.13, 26.63], [0.35, 3.4, 26.12], [3.41, 6.86, 7.53], [3.42, 10.28, 7.21], [3.43, 10.28, 9.54], [1.77, 11.93, 9.56], [5.07, 8.63, 9.56], [1.78, 8.62, 9.57], [-1.79, 5.08, 9.56], [3.43, 10.28, 11.88], [0.01, 10.28, 11.99], [3.43, 6.85, 12.06], [-0.0, 6.86, 12.13], [0.0, 6.86, 14.47], [5.21, 8.5, 14.47], [1.65, 12.07, 14.47], [-1.65, 5.21, 14.47], [1.65, 8.5, 14.47], [0.0, 6.86, 16.8], [3.43, 6.86, 16.89], [0.0, 10.29, 16.89], [3.43, 10.29, 16.99], [3.43, 10.29, 19.32], [1.78, 11.93, 19.32], [5.07, 8.64, 19.32], [1.78, 8.64, 19.32], [-1.78, 5.07, 19.32], [3.41, 10.27, 21.65], [-0.02, 10.28, 21.76], [3.43, 6.89, 21.82], [0.01, 6.95, 21.86], [-0.05, 6.84, 24.17], [-1.55, 1.75, 24.28], [1.6, 12.03, 24.29], [-1.62, 5.14, 24.03], [1.54, 8.55, 24.29], [-0.13, 6.66, 26.52], [-0.22, 10.15, 26.17], [0.81, 11.14, 46.54], [2.68, 6.15, 46.54], [3.21, 9.57, 46.18], [-6.04, 7.18, 46.18], [-0.84, 11.17, 45.5], [2.64, 7.79, 45.5], [2.38, 11.11, 45.28], [-0.72, 1.15, 45.28], [5.27, 6.07, 44.95], [0.89, 8.55, 44.95], [0.63, 11.39, 44.0], [-1.0, 2.9, 44.0], [-1.06, 9.63, 44.07], [4.19, 8.02, 44.07], [0.19, 0.82, 43.44], [2.71, 10.21, 43.44], [0.74, 9.58, 42.96], [4.24, 6.22, 42.96], [-5.95, 6.0, 42.55], [-2.47, 2.62, 42.55], [1.64, 8.01, 42.09], [-1.05, 12.18, 42.09], [-4.13, 5.9, 41.49], [4.49, 7.66, 41.48], [1.03, 11.02, 41.32], [2.8, 5.93, 41.33], [3.39, 9.73, 40.7], [-6.2, 7.0, 40.7], [-0.81, 11.15, 40.26], [2.67, 7.77, 40.26], [-4.33, 4.49, 39.87], [-0.96, 1.01, 39.87], [5.18, 5.9, 39.43], [1.05, 8.63, 39.43], [0.68, 11.43, 38.8], [-1.05, 2.84, 38.8], [-1.03, 9.72, 38.66], [4.09, 7.99, 38.66], [0.04, 0.76, 38.03], [2.77, 10.35, 38.03], [0.81, 9.63, 37.59], [4.18, 6.15, 37.59], [-5.95, 6.0, 37.2], [-2.47, 2.62, 37.2], [1.67, 8.02, 36.76], [-1.05, 12.14, 36.76], [-4.11, 5.91, 36.13], [4.47, 7.64, 36.13], [1.03, 11.06, 35.99], [2.76, 5.93, 35.99], [3.39, 9.73, 35.36], [-6.2, 7.0, 35.36], [-0.81, 11.15, 34.92], [2.67, 7.77, 34.92], [-4.33, 4.49, 34.53], [-0.96, 1.01, 34.53], [5.18, 5.9, 34.08], [1.05, 8.63, 34.09], [0.69, 11.48, 33.47], [-1.09, 2.84, 33.46], [-1.01, 9.74, 33.3], [4.08, 7.97, 33.3], [0.05, 0.77, 32.68], [2.77, 10.32, 32.69], [0.8, 9.63, 32.24], [4.19, 6.15, 32.24], [-5.89, 6.06, 31.85], [-2.52, 2.55, 31.83], [1.57, 7.97, 31.39], [-1.0, 12.23, 31.39], [-4.1, 6.02, 30.74], [4.41, 7.61, 30.7], [1.09, 11.1, 30.8], [2.71, 5.89, 30.8], [3.31, 9.59, 29.87], [-6.07, 7.08, 29.86], [-0.67, 11.33, 29.55], [2.42, 7.66, 29.53], [-4.29, 4.48, 29.32], [-0.93, 0.95, 29.21], [5.27, 5.99, 28.73], [0.88, 8.57, 28.71], [0.93, 11.4, 28.27], [-1.1, 2.67, 28.24], [-2.62, 7.71, 46.54], [-0.75, 2.72, 46.54], [-0.22, 6.14, 46.18], [-2.61, 10.61, 46.18], [-4.26, 7.75, 45.5], [-0.79, 4.36, 45.5], [-1.05, 7.68, 45.28], [2.7, 4.58, 45.28], [1.84, 2.64, 44.95], [-2.54, 5.12, 44.95], [-2.8, 7.96, 44.0], [2.43, 6.33, 44.0], [-4.49, 6.2, 44.07], [0.76, 4.59, 44.07], [3.61, 4.25, 43.44], [-0.72, 6.78, 43.44], [-2.69, 6.15, 42.96], [0.81, 2.79, 42.96], [-2.52, 9.42, 42.55], [0.96, 6.05, 42.55], [-1.79, 4.58, 42.09], [-4.47, 8.75, 42.09], [-0.71, 9.33, 41.49], [1.06, 4.24, 41.48], [-2.4, 7.59, 41.32], [-0.63, 2.5, 41.33], [-0.04, 6.3, 40.7], [-2.77, 10.43, 40.7], [-4.24, 7.72, 40.26], [-0.76, 4.34, 40.26], [-0.91, 7.92, 39.87], [2.47, 4.43, 39.87], [1.75, 2.47, 39.43], [-2.37, 5.2, 39.43], [-2.75, 8.01, 38.8], [2.38, 6.27, 38.8], [-4.46, 6.29, 38.66], [0.67, 4.56, 38.66], [3.47, 4.19, 38.03], [-0.66, 6.92, 38.03], [-2.62, 6.2, 37.59], [0.76, 2.72, 37.59], [-2.52, 9.43, 37.2], [0.95, 6.05, 37.2], [-1.75, 4.59, 36.76], [-4.48, 8.72, 36.76], [-0.68, 9.34, 36.13], [1.04, 4.21, 36.13], [-2.4, 7.63, 35.99], [-0.67, 2.5, 35.99], [-0.04, 6.3, 35.36], [-2.77, 10.43, 35.36], [-4.24, 7.72, 34.92], [-0.76, 4.34, 34.92], [-0.91, 7.92, 34.53], [2.47, 4.43, 34.53], [1.75, 2.47, 34.08], [-2.37, 5.2, 34.09], [-2.74, 8.05, 33.46], [2.34, 6.27, 33.47], [-4.44, 6.31, 33.3], [0.65, 4.54, 33.31], [3.49, 4.19, 32.68], [-0.68, 6.91, 32.68], [-2.63, 6.21, 32.23], [0.74, 2.73, 32.23], [-2.46, 9.47, 31.83], [0.91, 6.0, 31.86], [-1.88, 4.53, 31.36], [-4.44, 8.84, 31.36], [-0.66, 9.4, 30.72], [0.96, 4.2, 30.74], [-2.35, 7.66, 30.74], [-0.7, 2.43, 30.74], [-0.09, 6.16, 29.86], [-2.63, 10.49, 29.88], [-4.14, 7.99, 29.49], [-0.98, 4.22, 29.53], [-0.92, 7.85, 29.2], [2.52, 4.46, 29.31], [1.83, 2.7, 28.66], [-2.52, 5.12, 28.69], [-2.6, 8.05, 28.23], [2.45, 6.1, 28.27]], "largest_force_eV_per_A": 0.04}, "notes_on_the_results": {"warnings": ["Tl₂PtCl₆'s bare levels, and so the dipole, are those of its partly filled plane, and may be far from a real surface's. So may the line-up, where the crystals hardly bond.", "In the slab of HfO₂, the elements' potentials have shifted from the bulk's by amounts that differ by 0.29 eV, and their mean places its edges.", "HfO₂'s bare levels, and so the dipole, are those of its partly filled plane, and may be far from a real surface's. So may the line-up, where the crystals hardly bond."]}, "run_times": ["structure search with the learned potential PET-MAD and D3 (240 atoms): 787 s on 16 vCPUs (Intel Xeon).", "r²SCAN+rVV10 potentials and edges of a bulk crystal in our DFT code, 2 runs (9 to 24 atoms): 7 to 12 s each on 16 vCPUs (AMD EPYC, Intel Xeon).", "HSE06 band edges of a bulk crystal in our DFT code (9 atoms): 12 s on 16 vCPUs (AMD EPYC).", "HSE06 band edges of a bulk crystal in our DFT code (24 atoms): 25 s on 60 vCPUs (AMD EPYC).", "r²SCAN+rVV10 relaxation of a slab in our DFT code, 3 runs (72 to 240 atoms): 81 to 988 s each on 16 vCPUs (Intel Xeon).", "r²SCAN+rVV10 single point of a slab in our DFT code, 3 runs (72 to 240 atoms): 39 to 274 s each on 16 vCPUs (AMD EPYC, Intel Xeon)."]}